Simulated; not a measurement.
{"series": "Adsorption of light diatomic gases on Si(111), with one H on each top Si atom", "what_changes": "the molecule", "about": "These values are gathered from the members' own records, and the series may have further members that aren't given here. A pair of members is compared in the methods that have both. The methods disagree on it if two put it in opposite orders, each by more than any stated margin, and it's otherwise too close to tell if one is within that margin. Signs are counted likewise. A percentage is null where the mean size is within the margin. Agreement between methods doesn't show that they're right.", "quantities": [{"quantity": "adsorption energy, in eV", "methods_and_checks": ["Plane-wave PAW DFT, with one adsorbate in a periodic slab's cell. A learned potential proposed the poses, r²SCAN+rVV10 relaxed the best, and the other functionals took its lowest structure, which they relaxed again on metals and left as it was elsewhere, so another form may be lower in them. Each value is for the lowest structure found in which the adsorbate stays whole, counted from the clean slab and the free adsorbate, and is negative for binding. A member that reacted in every start, or in effect in its lowest structure, is missing. Reactions weren't searched for and no barrier was calculated, so a member with no remark on a lower product may be only metastable too. Members can also differ in their cell, as each one's coverage shows, and unlike surfaces in their slab's thickness and in how fully they're ended."], "members": [{"member": "H2", "note": "0.9 per nm²; no bond to the surface; its class is unchecked against measurements", "r²SCAN+rVV10": -0.02, "rev-vdW-DF2": -0.04, "RPBE-D3": -0.05, "HSE06-D3": -0.04, "ωB97M-V": -0.03}, {"member": "N2", "note": "0.9 per nm²; no bond to the surface; its class is unchecked against measurements", "r²SCAN+rVV10": -0.06, "rev-vdW-DF2": -0.07, "RPBE-D3": -0.08, "HSE06-D3": -0.09, "ωB97M-V": -0.07}, {"member": "CO", "note": "0.9 per nm²; no bond to the surface; its class is unchecked against measurements", "r²SCAN+rVV10": -0.07, "rev-vdW-DF2": -0.08, "RPBE-D3": -0.1, "HSE06-D3": -0.11, "ωB97M-V": -0.08}, {"member": "NO", "note": "0.9 per nm²; no bond to the surface; the search also met a lower product of a reaction, at -0.45 eV in r²SCAN+rVV10; its class is unchecked against measurements", "r²SCAN+rVV10": -0.09, "rev-vdW-DF2": -0.1, "RPBE-D3": -0.09, "HSE06-D3": -0.1, "ωB97M-V": -0.09}], "agreement": {"margin": 0.05, "all methods": {"on_each_member's_sign": {"agree": 3, "disagree": 0, "too_close_to_tell": 1}, "on_each_pair's_order": {"agree": 0, "disagree": 0, "too_close_to_tell": 6}}, "rev-vdW-DF2 against r²SCAN+rVV10": {"on_each_member's_sign": {"agree": 3, "disagree": 0, "too_close_to_tell": 1}, "on_each_pair's_order": {"agree": 1, "disagree": 0, "too_close_to_tell": 5}, "mean_difference": -0.0125, "mean_absolute_difference_as_percent_of_the_mean_size": 20.8, "mean_absolute_difference_in_changes_between_members_as_percent_of_their_mean_size": null}, "RPBE-D3 against r²SCAN+rVV10": {"on_each_member's_sign": {"agree": 3, "disagree": 0, "too_close_to_tell": 1}, "on_each_pair's_order": {"agree": 0, "disagree": 0, "too_close_to_tell": 6}, "mean_difference": -0.02, "mean_absolute_difference_as_percent_of_the_mean_size": 33.3, "mean_absolute_difference_in_changes_between_members_as_percent_of_their_mean_size": null}, "HSE06-D3 against r²SCAN+rVV10": {"on_each_member's_sign": {"agree": 3, "disagree": 0, "too_close_to_tell": 1}, "on_each_pair's_order": {"agree": 1, "disagree": 0, "too_close_to_tell": 5}, "mean_difference": -0.025, "mean_absolute_difference_as_percent_of_the_mean_size": 41.7, "mean_absolute_difference_in_changes_between_members_as_percent_of_their_mean_size": null}, "ωB97M-V against r²SCAN+rVV10": {"on_each_member's_sign": {"agree": 3, "disagree": 0, "too_close_to_tell": 1}, "on_each_pair's_order": {"agree": 1, "disagree": 0, "too_close_to_tell": 5}, "mean_difference": -0.0075, "mean_absolute_difference_as_percent_of_the_mean_size": 12.5, "mean_absolute_difference_in_changes_between_members_as_percent_of_their_mean_size": null}}}]}